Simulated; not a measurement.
{"series": "Interstitials at the intrinsic stacking fault on (1 1 1) in fcc Rh", "what_changes": "the guest", "about": "These values are gathered from the members' own records, and the series may have further members that aren't given here. A pair of members is compared in the methods that have both. The methods disagree on it if two put it in opposite orders, each by more than any stated margin, and it's otherwise too close to tell if one is within that margin. Signs are counted likewise. A percentage is null where the mean size is within the margin. Agreement between methods doesn't show that they're right.", "quantities": [{"quantity": "the segregation energy on the lowest site found in the fault's own layers, in eV", "methods_and_checks": ["Each energy is against a site far from the fault, and is negative where the fault binds the guest. r²SCAN relaxed a member in the DFT code, with plane waves and PAW, and any other functional is a single point on that structure, scaled to its own volume but for HSE06 and TASK. These segregation energies haven't been checked against measurements."], "members": [{"member": "interstitial H", "r2SCAN": 0.002, "PBEsol": 0.03, "RPBE": 0.02}, {"member": "interstitial He", "r2SCAN": -0.212, "PBEsol": -0.147, "RPBE": -0.167}, {"member": "interstitial B", "r2SCAN": 0.235, "PBEsol": 0.255, "RPBE": 0.226}, {"member": "interstitial C", "r2SCAN": 0.174, "PBEsol": 0.205, "RPBE": 0.179}, {"member": "interstitial N", "r2SCAN": 0.033, "PBEsol": 0.132, "RPBE": 0.104}, {"member": "interstitial O", "r2SCAN": 0.0, "PBEsol": 0.005, "RPBE": 0.006}, {"member": "interstitial F", "r2SCAN": -0.033, "PBEsol": -0.033, "RPBE": -0.035}], "agreement": {"margin": 0.01, "all methods": {"on_each_member's_sign": {"agree": 5, "disagree": 0, "too_close_to_tell": 2}, "on_each_pair's_order": {"agree": 20, "disagree": 0, "too_close_to_tell": 1}}, "PBEsol against r2SCAN": {"on_each_member's_sign": {"agree": 5, "disagree": 0, "too_close_to_tell": 2}, "on_each_pair's_order": {"agree": 20, "disagree": 0, "too_close_to_tell": 1}, "mean_difference": 0.0354, "mean_absolute_difference_as_percent_of_the_mean_size": 36.0, "mean_absolute_difference_in_changes_between_members_as_percent_of_their_mean_size": 23.9}, "RPBE against r2SCAN": {"on_each_member's_sign": {"agree": 5, "disagree": 0, "too_close_to_tell": 2}, "on_each_pair's_order": {"agree": 20, "disagree": 0, "too_close_to_tell": 1}, "mean_difference": 0.0191, "mean_absolute_difference_as_percent_of_the_mean_size": 22.6, "mean_absolute_difference_in_changes_between_members_as_percent_of_their_mean_size": 19.4}}}]}